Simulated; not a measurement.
{"formula": "YNi4Ga", "space_group": "P-6m2", "property": "orbital make-up of the electronic states", "method": {"name": "r²SCAN, with Löwdin's projections of the states", "program": "our DFT code", "known_error": "In our tests on 61 crystals, our DFT code and VASP agreed within 0.05 eV on a centre and 1 point on a share nine times in ten, but another choice of orbitals often changes a share by 10 to 60% of itself, and typically moves a centre by 0.1 eV, or by 0.3 for an early metal's d and 0.7 for a metal's p."}, "notes": ["Our DFT code projects the states on free atoms' orbitals, made orthogonal by Löwdin's method, and our own script averages over energy, so counts and shares are approximate.", "A shell's centre is the mean energy of the middle 80% of its filled states, over all its element's atoms, and its marks are the means around their 10% and 90% points. Its count includes its share of the bonds, so a formally empty shell has one too.", "Energies are from the Fermi level, and states are counted down to −12 eV, or −17 for Y 4d, Ga 4s and Ga 4p. A shell may have gaps between its marks, so its centre is a mean and needn't be a level. Weight in a distant band can pull a mark far out, and the centre too.", "Densities of states are of both spins, and are converged to about 5%, except beside narrow peaks and in dips. Those at the Fermi level are averaged over about 0.1 eV, so beside a steep edge they take in its tail.", "The rest of the states lies in shells that aren't named, such as most elements' outer s, or in no orbital, as between the atoms. Most metals' empty p shells aren't projected on, so their neighbours' counts and shares take in part of that weight.", "The d shell of Y is wide enough to take in part of the neighbours' states, so its weight in the filled states and at the Fermi level can be too high."], "structure": {"cell": {"a": 5.005, "c": 3.837}, "sites": [["Y", "1a", 0, 0, 0], ["Ni", "1c", "1/3", "2/3", 0], ["Ni", "3k", 0.4971, 0.5029, 0.5], ["Ga", "1e", "2/3", "1/3", 0]], "relaxed_in": "r²SCAN", "starting_structure": "a guess, made by putting other elements into another crystal's structure, and relaxing or resizing it with learned potentials"}, "values": {"filled_shells": {"Y 4d": {"electrons_per_atom": 2.2, "centre_eV": -2.76, "lower_mark_eV": -6.2, "upper_mark_eV": -0.7}, "Ni 3d": {"electrons_per_atom": 8.9, "centre_eV": -1.86, "lower_mark_eV": -3.4, "upper_mark_eV": -0.6}, "Ga 4s": {"electrons_per_atom": 1.2, "centre_eV": -7.37, "lower_mark_eV": -9.0, "upper_mark_eV": -2.8}, "Ga 4p": {"electrons_per_atom": 2.6, "centre_eV": -3.56, "lower_mark_eV": -5.9, "upper_mark_eV": -1.0}}, "states_at_the_fermi_level_per_eV_per_atom": 0.64, "mean_states_per_eV_per_atom_in_ranges_from_the_fermi_level": {"−1.5 to 0 eV": 1.71, "−0.3 to 0 eV": 1.0, "0 to 0.3 eV": 0.5, "0 to 1.5 eV": 0.58}, "shares_at_the_fermi_level_percent": {"Ni 3d": 68, "Ga 4p": 10, "Y 4d": 9, "Ga 4s": 1, "the rest": 12}, "states_at_the_fermi_level_per_eV_per_atom_of_its_element": {"Y 4d": 0.36, "Ni 3d": 0.66, "Ga 4s": 0.035, "Ga 4p": 0.37}}, "ground_state": {"method": "r²SCAN", "program": "our DFT code", "energy_above_hull_meV_per_atom": 42, "magnetic_order": "none"}, "notes_on_the_results": {"notes": ["Within 1.5 eV of the Fermi level the density of states, per eV and atom and averaged over about 0.1 eV, is highest (2.60) at −0.95 eV. It stays above half of that from −2.98 to −0.33 eV, which reaches beyond those 1.5 eV. Within 1.5 eV of the Fermi level it is lowest (0.44) at +0.40 eV.", "The remaining notes are on the crystal's structure and ground state.", "The crystal lies 42 meV per atom above another structure of this formula, one built by analogy with a form of CeNi₄Ga, in space group Cmmm."]}, "run_times": {"this_property": ["Our DFT code, r²SCAN single point with density of states (6 atoms, 576 k-points, 3,825-point k-mesh for the density of states): 57 s on 4 vCPUs (Intel Xeon)."]}}